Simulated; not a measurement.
{"material": "F-43m GaAs(110) on P6₃/mmc MoSe₂(0001)", "family": "junctions of semiconductors and insulators", "design": {"substrate": "MoSe2", "film": "GaAs", "fit": 1}, "method": "One abrupt interface between two stoichiometric slabs in vacuum, at 0 K, with the film strained to the substrate. Indices are on the axes of each space group's standard setting. Each crystal was relaxed beforehand in r²SCAN+rVV10 in VASP. The learned potential PET-MAD ranked its faces and endings, and with D3 chose the arrangement, and but for magnetic metals and some other magnets set the film's thinning and inner displacements and each slab's far face, which DFT holds as they are. r²SCAN+rVV10 in our DFT code (PAW, 480 eV, dipole correction) relaxed up to 6 Å on each side of the interface, and the same atoms of each slab alone, for up to three pairs of endings. The values are those of the pair with the highest work of separation less the cost of its two cuts, which is the potential's less what the bare slabs gain in DFT. Band edges are those of the unstrained bulk crystals in HSE06, plus any spin–orbit shift from r²SCAN in VASP, lined up by the atoms' potentials in each slab's middle, and followed to the interface along any field there.", "check_against_measurements": {"summary": "The valence offsets were compared with published measurements on 103 pairs, whatever face was measured, and the conduction offsets on 40, many of them derived from measured gaps. They were 0.91 and 0.93 eV off (root mean square). Half of the valence offsets were within 0.38 eV, but 19 missed by over 1 eV, and the worst by 3.9 eV. Sorted afterwards, those with a face that is said to be made neutral by a partly filled plane, or with a warning of a field, did no better than predicting no change, and those with a gap of over 6 eV were about 1.2 eV off. The work and the dipole are unchecked. About a fifth of the library was added after this comparison: most of its magnets, ordered alloys and semimetals, every crystal of over 24 atoms, and those with Pr, Nd or a noble gas.", "properties": {"valence offset": {"bar": "missed, with a mean error in a change of 0.92 eV, against a bar of 0.35 and 1.76 for predicting no change", "least_change_taken_as_resolved": "0.95 eV"}, "conduction offset": {"bar": "missed, with a mean error in a change of 0.70 eV, against a bar of 0.35 and 1.42 for predicting no change", "least_change_taken_as_resolved": "0.95 eV"}}}, "known_limit": "Our DFT code often warns that a k-mesh, which is shifted off Γ, lacks the crystal's symmetry. For 107 bulk crystals with that warning, the HSE06 gaps were within 0.1 eV of VASP's. Its effect on the slabs is untested.", "warnings": ["Nothing tests how far the two crystals would react in time, or whether this interface could be grown. Other faces, endings or oxygen contents can give very different values."], "substrate": {"formula": "MoSe2", "space_group": "P6_3/mmc", "lattice_lengths_A": [3.31, 3.31, 13.126], "face": "(0001)", "cells_in_the_ending": 1, "outer_planes_before_relaxing": "Se, Mo at 1.7 Å", "on_the_relaxed_bare_face": "each element's outermost atom lies at a depth of 0.0 Å for Se and 1.7 Å for Mo", "hse06_gap_eV": 1.4, "r2scan_rvv10_gap_without_spin_orbit_coupling_eV": 1.0, "spin_orbit_coupling_included": true, "bare_ionisation_energy_eV": 5.4, "bare_electron_affinity_eV": 4.0}, "film": {"formula": "GaAs", "space_group": "F-43m", "lattice_lengths_A": [5.65, 5.65, 5.65], "face": "(110)", "cells_in_the_ending": 1, "outer_planes_before_relaxing": "GaAs, GaAs at 2.0 Å", "on_the_relaxed_bare_face": "each element's outermost atom lies at a depth of 0.0 Å for As and 0.7 Å for Ga", "note": "The lattice lengths are the unstrained crystal's, and the bare levels the strained film's.", "hse06_gap_eV": 1.31, "r2scan_rvv10_gap_without_spin_orbit_coupling_eV": 1.02, "spin_orbit_coupling_included": true, "bare_ionisation_energy_eV": 5.23, "bare_electron_affinity_eV": 3.92}, "fit": "4 cells of GaAs(110) on 10 of MoSe₂(0001), with [001] along [1-100], in 94.9 Å² and 216 atoms; the film is strained by +3.6% and +1.5% in the plane and −0.9% along its normal", "values": {"valence_offset_eV": 0.13, "conduction_offset_eV": 0.03, "work_of_separation_J_per_m2": 0.26, "shortest_distance_across_A": 3.51, "interface_dipole_eV": -0.04, "alignment": "between types I and II, as the two conduction edges are nearly level"}, "standard_errors": {}, "definitions": {"valence_offset_eV": "The film's valence edge less the substrate's.", "conduction_offset_eV": "The film's conduction edge less the substrate's.", "work_of_separation_J_per_m2": "The energy to part the interface into two relaxed slabs, with the film still strained.", "shortest_distance_across_A": "The shortest distance between an atom of the substrate and one of the film.", "interface_dipole_eV": "How far joining raises the film's levels against the substrate's, from where a common vacuum level puts them."}, "search": ["the learned potential PET-MAD, with D3's dispersion, relaxed 32 placings, and has a work of separation of 0.27 J/m² for this one", "MoSe₂ ends, before relaxing and in one cell of its face, in Se, Mo at 1.7 Å", "GaAs ends, before relaxing and in one cell of its face, in GaAs, GaAs at 2.0 Å"], "other_endings": [], "bonding": "shortest distance across 3.51 Å (As–Se, the film's atom first); contacts within 1.17 times their covalent radii and 0.7 Å of both atoms' shortest: none", "structure": {"cell_A": [[0.0, 5.733, 0.0], [-16.55, 0.0, 0.0], [0.0, 0.0, 61.44]], "symbols": "Se Mo Se Se Mo Se Se Mo Se Se Mo Se Se Mo Se Se Mo Se Se Mo Se Se Mo Se Se Mo Se Se Mo Se Se Mo Se Se Mo Se Se Mo Se Se Mo Se Se Mo Se Se Mo Se Se Mo Se Se Mo Se Se Mo Se Se Mo Se Se Mo Se Se Mo Se Se Mo Se Se Mo Se Se Mo Se Se Mo Se Se Mo Se Se Mo Se Se Mo Se Se Mo Se Se Mo Se Se Mo Se Se Mo Se Se Mo Se Se Mo Se Se Mo Se Se Mo Se Se Mo Se Se Mo Se Se Mo Se Ga As Ga As Ga As Ga As Ga As Ga As Ga As Ga As Ga As Ga As Ga As Ga As Ga As Ga As Ga As Ga As Ga As Ga As Ga As Ga As Ga As Ga As Ga As Ga As Ga As Ga As Ga As Ga As Ga As Ga As Ga As Ga As Ga As Ga As Ga As Ga As Ga As Ga As Ga As Ga As Ga As Ga As Ga As Ga As Ga As Ga As Ga As Ga As", "substrate_atoms": 120, "positions_from_the_learned_potential_A": [[-11.58, 0.96, 6.53], [-13.24, 1.91, 8.18], [-11.58, 0.95, 9.83], [-13.24, 1.91, 13.12], [-11.58, 0.96, 14.78], [-13.24, 1.91, 16.43], [-11.58, 0.96, 19.68], [-13.24, 1.91, 21.34], [-11.58, 0.96, 23.0], [-13.25, 1.91, 26.28], [-11.59, 0.94, 27.92], [-13.23, 1.9, 29.59], [-13.24, 3.82, 6.53], [-14.89, 4.78, 8.18], [-13.24, 3.82, 9.83], [-14.89, 4.78, 13.12], [-13.24, 3.82, 14.78], [-14.89, 4.78, 16.43], [-13.24, 3.82, 19.68], [-14.89, 4.78, 21.34], [-13.24, 3.82, 23.0], [-14.9, 4.78, 26.3], [-13.25, 3.82, 27.95], [-14.9, 4.79, 29.59], [-8.27, 0.96, 6.53], [-9.93, 1.91, 8.18], [-8.27, 0.95, 9.83], [-9.93, 1.91, 13.12], [-8.27, 0.96, 14.78], [-9.93, 1.91, 16.43], [-8.27, 0.96, 19.68], [-9.93, 1.91, 21.34], [-8.27, 0.96, 23.0], [-9.94, 1.9, 26.27], [-8.28, 0.94, 27.92], [-9.93, 1.88, 29.56], [-9.93, 3.82, 6.53], [-11.58, 4.78, 8.18], [-9.93, 3.82, 9.83], [-11.58, 4.78, 13.12], [-9.93, 3.82, 14.78], [-11.58, 4.78, 16.43], [-9.93, 3.82, 19.68], [-11.58, 4.78, 21.34], [-9.93, 3.82, 23.0], [-11.6, 4.76, 26.28], [-9.94, 3.81, 27.94], [-11.59, 4.77, 29.59], [-4.96, 0.96, 6.53], [-6.62, 1.91, 8.18], [-4.96, 0.95, 9.83], [-6.62, 1.91, 13.12], [-4.96, 0.96, 14.78], [-6.62, 1.91, 16.43], [-4.96, 0.96, 19.68], [-6.62, 1.91, 21.34], [-4.96, 0.96, 23.0], [-6.62, 1.91, 26.28], [-4.97, 0.96, 27.94], [-6.64, 1.89, 29.58], [-6.62, 3.82, 6.53], [-8.27, 4.78, 8.18], [-6.62, 3.82, 9.83], [-8.27, 4.78, 13.12], [-6.62, 3.82, 14.78], [-8.27, 4.78, 16.43], [-6.62, 3.82, 19.68], [-8.27, 4.78, 21.34], [-6.62, 3.82, 23.0], [-8.28, 4.76, 26.28], [-6.63, 3.82, 27.94], [-8.28, 4.77, 29.59], [-1.65, 0.96, 6.53], [-3.31, 1.91, 8.18], [-1.65, 0.95, 9.83], [-3.31, 1.91, 13.12], [-1.66, 0.96, 14.78], [-3.31, 1.91, 16.43], [-1.66, 0.96, 19.68], [-3.31, 1.91, 21.34], [-1.66, 0.96, 23.0], [-3.31, 1.92, 26.29], [-1.66, 0.97, 27.94], [-3.33, 1.91, 29.6], [-3.31, 3.82, 6.53], [-4.96, 4.78, 8.18], [-3.31, 3.82, 9.83], [-4.96, 4.78, 13.12], [-3.31, 3.82, 14.78], [-4.96, 4.78, 16.43], [-3.31, 3.82, 19.68], [-4.96, 4.78, 21.34], [-3.31, 3.82, 23.0], [-4.97, 4.78, 26.29], [-3.32, 3.83, 27.95], [-4.97, 4.79, 29.59], [-14.89, 0.96, 6.53], [-16.55, 1.91, 8.18], [-14.89, 0.95, 9.83], [0.0, 1.91, 13.12], [-14.89, 0.96, 14.78], [0.0, 1.91, 16.43], [-14.89, 0.96, 19.68], [0.0, 1.91, 21.34], [-14.89, 0.96, 23.0], [-0.01, 1.92, 26.29], [-14.9, 0.96, 27.94], [-0.0, 1.92, 29.61], [-16.55, 3.82, 6.53], [-1.65, 4.78, 8.18], [-16.55, 3.82, 9.83], [-1.66, 4.78, 13.12], [0.0, 3.82, 14.78], [-1.66, 4.78, 16.43], [0.0, 3.82, 19.68], [-1.66, 4.78, 21.34], [0.0, 3.82, 23.0], [-1.66, 4.79, 26.3], [-0.01, 3.83, 27.95], [-1.66, 4.8, 29.59], [-14.2, 1.63, 54.27], [-12.13, 0.46, 54.91], [-12.13, 4.91, 52.8], [-14.2, 3.5, 52.72], [-14.19, 2.01, 50.74], [-12.13, 0.6, 50.76], [-12.13, 4.89, 48.77], [-14.19, 3.49, 48.77], [-14.19, 2.03, 46.79], [-12.13, 0.62, 46.79], [-12.13, 4.89, 44.81], [-14.19, 3.49, 44.81], [-14.19, 2.03, 42.83], [-12.13, 0.62, 42.83], [-12.13, 4.89, 40.86], [-14.19, 3.49, 40.86], [-14.19, 2.03, 38.88], [-12.13, 0.62, 38.88], [-12.12, 4.89, 36.91], [-14.19, 3.47, 36.89], [-14.19, 2.05, 34.87], [-12.13, 0.65, 34.92], [-12.13, 4.53, 33.36], [-14.21, 3.34, 32.76], [-1.79, 1.63, 54.27], [-16.27, 0.46, 54.91], [-16.26, 4.91, 52.8], [-1.78, 3.5, 52.72], [-1.78, 2.01, 50.74], [-16.26, 0.6, 50.76], [-16.26, 4.89, 48.77], [-1.78, 3.49, 48.77], [-1.78, 2.03, 46.79], [-16.26, 0.62, 46.79], [-16.26, 4.89, 44.81], [-1.78, 3.49, 44.81], [-1.78, 2.03, 42.83], [-16.26, 0.62, 42.83], [-16.26, 4.89, 40.86], [-1.78, 3.49, 40.86], [-1.78, 2.03, 38.88], [-16.26, 0.62, 38.88], [-16.26, 4.89, 36.91], [-1.78, 3.47, 36.9], [-1.78, 2.05, 34.86], [-16.26, 0.65, 34.93], [-16.27, 4.52, 33.37], [-1.78, 3.33, 32.75], [-5.93, 1.63, 54.27], [-3.86, 0.46, 54.91], [-3.85, 4.91, 52.8], [-5.92, 3.5, 52.72], [-5.92, 2.01, 50.74], [-3.85, 0.6, 50.76], [-3.85, 4.89, 48.77], [-5.92, 3.49, 48.77], [-5.92, 2.03, 46.79], [-3.85, 0.62, 46.79], [-3.85, 4.89, 44.81], [-5.92, 3.49, 44.81], [-5.92, 2.03, 42.83], [-3.85, 0.62, 42.83], [-3.85, 4.89, 40.86], [-5.92, 3.49, 40.86], [-5.92, 2.03, 38.88], [-3.85, 0.62, 38.88], [-3.85, 4.89, 36.91], [-5.92, 3.47, 36.89], [-5.92, 2.05, 34.86], [-3.85, 0.65, 34.93], [-3.85, 4.53, 33.37], [-5.91, 3.34, 32.76], [-10.06, 1.63, 54.27], [-8.0, 0.46, 54.91], [-7.99, 4.91, 52.8], [-10.06, 3.5, 52.72], [-10.06, 2.01, 50.74], [-7.99, 0.6, 50.76], [-7.99, 4.89, 48.77], [-10.06, 3.49, 48.77], [-10.06, 2.03, 46.79], [-7.99, 0.62, 46.79], [-7.99, 4.89, 44.81], [-10.06, 3.49, 44.81], [-10.06, 2.03, 42.83], [-7.99, 0.62, 42.83], [-7.99, 4.89, 40.86], [-10.06, 3.49, 40.86], [-10.06, 2.03, 38.88], [-7.99, 0.62, 38.88], [-7.98, 4.89, 36.9], [-10.05, 3.47, 36.89], [-10.05, 2.05, 34.86], [-7.99, 0.65, 34.92], [-7.99, 4.53, 33.35], [-10.06, 3.34, 32.76]], "relaxed_positions_A": [[-11.58, 0.96, 6.53], [-13.24, 1.91, 8.18], [-11.58, 0.95, 9.83], [-13.24, 1.91, 13.12], [-11.58, 0.96, 14.78], [-13.24, 1.91, 16.43], [-11.58, 0.96, 19.68], [-13.24, 1.91, 21.34], [-11.58, 0.96, 23.0], [-13.25, 1.91, 26.25], [-11.59, 0.95, 27.9], [-13.24, 1.9, 29.57], [-13.24, 3.82, 6.53], [-14.89, 4.78, 8.18], [-13.24, 3.82, 9.83], [-14.89, 4.78, 13.12], [-13.24, 3.82, 14.78], [-14.89, 4.78, 16.43], [-13.24, 3.82, 19.68], [-14.89, 4.78, 21.34], [-13.24, 3.82, 23.0], [-14.9, 4.78, 26.26], [-13.25, 3.82, 27.93], [-14.9, 4.79, 29.57], [-8.27, 0.96, 6.53], [-9.93, 1.91, 8.18], [-8.27, 0.95, 9.83], [-9.93, 1.91, 13.12], [-8.27, 0.96, 14.78], [-9.93, 1.91, 16.43], [-8.27, 0.96, 19.68], [-9.93, 1.91, 21.34], [-8.27, 0.96, 23.0], [-9.94, 1.91, 26.25], [-8.28, 0.95, 27.9], [-9.93, 1.89, 29.56], [-9.93, 3.82, 6.53], [-11.58, 4.78, 8.18], [-9.93, 3.82, 9.83], [-11.58, 4.78, 13.12], [-9.93, 3.82, 14.78], [-11.58, 4.78, 16.43], [-9.93, 3.82, 19.68], [-11.58, 4.78, 21.34], [-9.93, 3.82, 23.0], [-11.59, 4.76, 26.26], [-9.94, 3.81, 27.93], [-11.59, 4.78, 29.58], [-4.96, 0.96, 6.53], [-6.62, 1.91, 8.18], [-4.96, 0.95, 9.83], [-6.62, 1.91, 13.12], [-4.96, 0.96, 14.78], [-6.62, 1.91, 16.43], [-4.96, 0.96, 19.68], [-6.62, 1.91, 21.34], [-4.96, 0.96, 23.0], [-6.62, 1.91, 26.25], [-4.97, 0.96, 27.91], [-6.63, 1.89, 29.57], [-6.62, 3.82, 6.53], [-8.27, 4.78, 8.18], [-6.62, 3.82, 9.83], [-8.27, 4.78, 13.12], [-6.62, 3.82, 14.78], [-8.27, 4.78, 16.43], [-6.62, 3.82, 19.68], [-8.27, 4.78, 21.34], [-6.62, 3.82, 23.0], [-8.28, 4.76, 26.26], [-6.62, 3.81, 27.93], [-8.28, 4.78, 29.58], [-1.65, 0.96, 6.53], [-3.31, 1.91, 8.18], [-1.65, 0.95, 9.83], [-3.31, 1.91, 13.12], [-1.66, 0.96, 14.78], [-3.31, 1.91, 16.43], [-1.66, 0.96, 19.68], [-3.31, 1.91, 21.34], [-1.66, 0.96, 23.0], [-3.31, 1.92, 26.26], [-1.66, 0.97, 27.92], [-3.32, 1.91, 29.58], [-3.31, 3.82, 6.53], [-4.96, 4.78, 8.18], [-3.31, 3.82, 9.83], [-4.96, 4.78, 13.12], [-3.31, 3.82, 14.78], [-4.96, 4.78, 16.43], [-3.31, 3.82, 19.68], [-4.96, 4.78, 21.34], [-3.31, 3.82, 23.0], [-4.97, 4.78, 26.26], [-3.31, 3.83, 27.92], [-4.97, 4.79, 29.57], [-14.89, 0.96, 6.53], [-16.55, 1.91, 8.18], [-14.89, 0.95, 9.83], [0.0, 1.91, 13.12], [-14.89, 0.96, 14.78], [0.0, 1.91, 16.43], [-14.89, 0.96, 19.68], [0.0, 1.91, 21.34], [-14.89, 0.96, 23.0], [-0.01, 1.92, 26.26], [-14.9, 0.97, 27.91], [-0.0, 1.92, 29.58], [-16.55, 3.82, 6.53], [-1.65, 4.78, 8.18], [-16.55, 3.82, 9.83], [-1.66, 4.78, 13.12], [0.0, 3.82, 14.78], [-1.66, 4.78, 16.43], [0.0, 3.82, 19.68], [-1.66, 4.78, 21.34], [0.0, 3.82, 23.0], [-1.66, 4.79, 26.27], [-0.01, 3.83, 27.92], [-1.66, 4.8, 29.57], [-14.2, 1.63, 54.26], [-12.13, 0.46, 54.9], [-12.12, 4.91, 52.79], [-14.2, 3.51, 52.71], [-14.19, 2.02, 50.73], [-12.13, 0.6, 50.75], [-12.12, 4.9, 48.76], [-14.19, 3.49, 48.76], [-14.19, 2.03, 46.78], [-12.12, 0.62, 46.78], [-12.12, 4.9, 44.81], [-14.19, 3.49, 44.81], [-14.19, 2.03, 42.83], [-12.12, 0.62, 42.83], [-12.12, 4.9, 40.85], [-14.19, 3.49, 40.85], [-14.19, 2.03, 38.87], [-12.12, 0.62, 38.87], [-12.12, 4.89, 36.9], [-14.19, 3.48, 36.89], [-14.19, 2.05, 34.86], [-12.13, 0.65, 34.92], [-12.13, 4.51, 33.37], [-14.2, 3.33, 32.76], [-1.79, 1.63, 54.26], [-16.27, 0.46, 54.9], [-16.26, 4.91, 52.79], [-1.78, 3.51, 52.71], [-1.78, 2.02, 50.73], [-16.26, 0.6, 50.75], [-16.26, 4.9, 48.76], [-1.78, 3.49, 48.76], [-1.78, 2.03, 46.78], [-16.26, 0.62, 46.78], [-16.26, 4.9, 44.81], [-1.78, 3.49, 44.81], [-1.78, 2.03, 42.83], [-16.26, 0.62, 42.83], [-16.26, 4.9, 40.85], [-1.78, 3.49, 40.85], [-1.78, 2.03, 38.87], [-16.26, 0.62, 38.87], [-16.26, 4.89, 36.91], [-1.78, 3.48, 36.89], [-1.78, 2.05, 34.86], [-16.26, 0.65, 34.92], [-16.27, 4.51, 33.38], [-1.78, 3.33, 32.75], [-5.93, 1.63, 54.26], [-3.86, 0.46, 54.9], [-3.85, 4.91, 52.79], [-5.92, 3.51, 52.71], [-5.92, 2.02, 50.73], [-3.85, 0.6, 50.75], [-3.85, 4.9, 48.76], [-5.92, 3.49, 48.76], [-5.92, 2.03, 46.78], [-3.85, 0.62, 46.78], [-3.85, 4.9, 44.81], [-5.92, 3.49, 44.81], [-5.92, 2.03, 42.83], [-3.85, 0.62, 42.83], [-3.85, 4.9, 40.85], [-5.92, 3.49, 40.85], [-5.92, 2.03, 38.87], [-3.85, 0.62, 38.87], [-3.85, 4.89, 36.9], [-5.92, 3.48, 36.89], [-5.92, 2.05, 34.86], [-3.85, 0.65, 34.92], [-3.85, 4.51, 33.38], [-5.91, 3.34, 32.76], [-10.06, 1.63, 54.26], [-8.0, 0.46, 54.9], [-7.99, 4.91, 52.79], [-10.06, 3.51, 52.71], [-10.06, 2.02, 50.73], [-7.99, 0.6, 50.75], [-7.99, 4.9, 48.76], [-10.06, 3.49, 48.76], [-10.06, 2.03, 46.78], [-7.99, 0.62, 46.78], [-7.99, 4.9, 44.81], [-10.06, 3.49, 44.81], [-10.06, 2.03, 42.83], [-7.99, 0.62, 42.83], [-7.99, 4.9, 40.85], [-10.06, 3.49, 40.85], [-10.06, 2.03, 38.87], [-7.99, 0.62, 38.87], [-7.99, 4.89, 36.9], [-10.06, 3.48, 36.89], [-10.06, 2.05, 34.86], [-7.99, 0.65, 34.92], [-7.99, 4.51, 33.37], [-10.06, 3.34, 32.77]], "largest_force_eV_per_A": 0.036}, "run_times": ["structure search with the learned potential PET-MAD and D3 (216 atoms): 341 s on 16 vCPUs (AMD EPYC).", "r²SCAN+rVV10 potentials and edges of a bulk crystal in our DFT code, 2 runs (2 to 6 atoms): 5 to 9 s each on 16 vCPUs (AMD EPYC, Intel Xeon).", "HSE06 band edges of a bulk crystal in our DFT code, 2 runs (2 to 6 atoms): 9 to 11 s each on 16 vCPUs (AMD EPYC, Intel Xeon).", "r²SCAN+rVV10 relaxation of a slab in our DFT code (216 atoms): 381 s on 60 vCPUs (AMD EPYC).", "r²SCAN+rVV10 single point of a slab in our DFT code (216 atoms): 194 s on 60 vCPUs (AMD EPYC).", "r²SCAN+rVV10 relaxation of a slab in our DFT code, 2 runs (96 to 120 atoms): 218 to 237 s each on 16 vCPUs (AMD EPYC, Intel Xeon).", "r²SCAN+rVV10 single point of a slab in our DFT code, 2 runs (96 to 120 atoms): 85 to 131 s each on 16 vCPUs (AMD EPYC)."]}